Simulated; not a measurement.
{"material": "P-4m2 AlInAs₂(100) [zincblende (110)] on F-43m LiAlSi(110)", "family": "junctions of semiconductors and insulators", "design": {"substrate": "LiAlSi", "film": "AlInAs2", "fit": 1}, "method": "One abrupt interface between two stoichiometric slabs in vacuum, at 0 K, with the film strained to the substrate. Indices are on the axes of each space group's standard setting. Each crystal was relaxed beforehand in r²SCAN+rVV10 in VASP. The learned potential PET-MAD ranked its faces and endings, and with D3 chose the arrangement, and but for magnetic metals and some other magnets set the film's thinning and inner displacements and each slab's far face, which DFT holds as they are. r²SCAN+rVV10 in our DFT code (PAW, 480 eV, dipole correction) relaxed up to 6 Å on each side of the interface, and the same atoms of each slab alone, for up to three pairs of endings. The values are those of the pair with the highest work of separation less the cost of its two cuts, which is the potential's less what the bare slabs gain in DFT. Band edges are those of the unstrained bulk crystals in HSE06, plus any spin–orbit shift from r²SCAN in VASP, lined up by the atoms' potentials in each slab's middle, and followed to the interface along any field there.", "check_against_measurements": {"summary": "The valence offsets were compared with published measurements on 103 pairs, whatever face was measured, and the conduction offsets on 40, many of them derived from measured gaps. They were 0.91 and 0.93 eV off (root mean square). Half of the valence offsets were within 0.38 eV, but 19 missed by over 1 eV, and the worst by 3.9 eV. Sorted afterwards, those with a face that is said to be made neutral by a partly filled plane, or with a warning of a field, did no better than predicting no change, and those with a gap of over 6 eV were about 1.2 eV off. The work and the dipole are unchecked. About a fifth of the library was added after this comparison: most of its magnets, ordered alloys and semimetals, every crystal of over 24 atoms, and those with Pr, Nd or a noble gas.", "properties": {"valence offset": {"bar": "missed, with a mean error in a change of 0.92 eV, against a bar of 0.35 and 1.76 for predicting no change", "least_change_taken_as_resolved": "0.95 eV"}, "conduction offset": {"bar": "missed, with a mean error in a change of 0.70 eV, against a bar of 0.35 and 1.42 for predicting no change", "least_change_taken_as_resolved": "0.95 eV"}}}, "known_limit": "Our DFT code often warns that a k-mesh, which is shifted off Γ, lacks the crystal's symmetry. For 107 bulk crystals with that warning, the HSE06 gaps were within 0.1 eV of VASP's. Its effect on the slabs is untested.", "warnings": ["Under this face, AlInAs₂'s ordered cell has planes with unlike shares of In and Al, where a random alloy's are alike. So its bare levels and the values belong to this ordering and ending, and needn't be the alloy's.", "AlInAs₂ is a small ordered cell, which stands for a crystal whose mixed atoms are usually disordered. Its gap and band edges may differ from a random one's by a few tenths of an eV.", "Nothing tests how far the two crystals would react in time, or whether this interface could be grown. Other faces, endings or oxygen contents can give very different values."], "substrate": {"formula": "LiAlSi", "space_group": "F-43m", "lattice_lengths_A": [5.909, 5.909, 5.909], "face": "(110)", "cells_in_the_ending": 1, "outer_planes_before_relaxing": "LiAlSi, LiAlSi at 2.1 Å", "on_the_relaxed_bare_face": "each element's outermost atom lies at a depth of 0.0 Å for Li, 0.3 Å for Si and 0.8 Å for Al", "hse06_gap_eV": 0.46, "r2scan_rvv10_gap_without_spin_orbit_coupling_eV": 0.27, "spin_orbit_coupling_included": false, "bare_ionisation_energy_eV": 4.07, "bare_electron_affinity_eV": 3.6}, "film": {"formula": "AlInAs2", "space_group": "P-4m2", "lattice_lengths_A": [4.14, 4.14, 5.898], "face": "(100)", "cells_in_the_ending": 1, "outer_planes_before_relaxing": "AlAs, InAs at 2.1 Å", "on_the_relaxed_bare_face": "each element's outermost atom lies at a depth of 0.0 Å for As, 0.8 Å for Al and 2.2 Å for In", "note": "The lattice lengths are the unstrained crystal's, and the bare levels the strained film's.", "hse06_gap_eV": 1.4, "r2scan_rvv10_gap_without_spin_orbit_coupling_eV": 1.22, "spin_orbit_coupling_included": true, "bare_ionisation_energy_eV": 5.47, "bare_electron_affinity_eV": 4.07}, "fit": "1 cell of AlInAs₂(100) on 1 of LiAlSi(110), with [010] along [1-10], in 24.7 Å² and 57 atoms; the film is strained by +0.9% and +0.2% in the plane and −0.2% along its normal", "values": {"valence_offset_eV": -0.86, "conduction_offset_eV": 0.07, "work_of_separation_J_per_m2": 1.91, "shortest_distance_across_A": 2.51, "interface_dipole_eV": 0.53, "alignment": "between types I and II, as the two conduction edges are nearly level"}, "standard_errors": {}, "definitions": {"valence_offset_eV": "The film's valence edge less the substrate's.", "conduction_offset_eV": "The film's conduction edge less the substrate's.", "work_of_separation_J_per_m2": "The energy to part the interface into two relaxed slabs, with the film still strained.", "shortest_distance_across_A": "The shortest distance between an atom of the substrate and one of the film.", "interface_dipole_eV": "How far joining raises the film's levels against the substrate's, from where a common vacuum level puts them."}, "search": ["the learned potential PET-MAD, with D3's dispersion, relaxed 32 placings of 2 pairs of endings, and has a work of separation of 2.02 J/m² for this one", "LiAlSi ends, before relaxing and in one cell of its face, in LiAlSi, LiAlSi at 2.1 Å", "AlInAs₂ ends, before relaxing and in one cell of its face, in AlAs, InAs at 2.1 Å", "AlInAs₂'s indices are on its ordered cell's axes, and its (100) is the (110) face of its parent zincblende"], "other_endings": ["in the same DFT with AlInAs₂ ending in InAs, AlAs at 2.1 Å, which ranks 0.16 J/m² behind: valence offset −0.80 eV, conduction offset +0.13 eV, dipole +0.46 eV and work of separation 1.75 J/m², with a bare ionisation energy of 5.33 eV for AlInAs₂ and As–Al nearest across (its joined cell's furthest atom, of Si, moved 0.06 Å)"], "bonding": "shortest distance across 2.51 Å (Al–Si, the film's atom first); contacts within 1.17 times their covalent radii and 0.7 Å of both atoms' shortest: Al–Si 4.1 per nm² at 2.51 Å, As–Al 4.1 per nm² at 2.51 Å, As–Li 4.1 per nm² at 2.55 Å", "structure": {"cell_A": [[4.178, 0.0, 0.0], [0.0, 5.909, 0.0], [0.0, 0.0, 60.48]], "symbols": "Li Al Si Li Al Si Li Al Si Li Al Si Li Al Si Li Al Si Li Al Si Li Al Si Li Al Si Li Al Si Li Al Si In As Al As In As Al As In As Al As In As Al As In As Al As In As Al As", "substrate_atoms": 33, "positions_from_the_learned_potential_A": [[0.0, 0.16, 7.22], [0.0, 3.34, 8.01], [2.09, 4.47, 7.48], [2.09, 2.92, 9.68], [2.09, 5.86, 9.58], [0.0, 1.43, 9.61], [0.0, 0.01, 11.71], [0.0, 2.97, 11.7], [2.09, 4.44, 11.73], [2.09, 2.95, 13.79], [2.09, 0.0, 13.79], [0.0, 1.48, 13.79], [4.18, 5.91, 15.88], [0.0, 2.95, 15.88], [2.09, 4.43, 15.88], [2.09, 2.95, 17.97], [2.09, 0.0, 17.97], [0.0, 1.48, 17.97], [0.0, 0.0, 20.06], [4.18, 2.95, 20.06], [2.09, 4.43, 20.06], [2.09, 2.95, 22.15], [2.09, 5.91, 22.15], [4.18, 1.48, 22.15], [4.18, 5.91, 24.23], [4.18, 2.96, 24.22], [2.09, 4.43, 24.21], [2.08, 2.96, 26.32], [2.09, 5.9, 26.32], [4.17, 1.49, 26.28], [4.17, 5.87, 28.32], [4.17, 2.98, 28.35], [2.08, 4.41, 28.4], [4.16, 3.49, 52.6], [2.08, 4.86, 53.26], [2.08, 0.1, 51.08], [4.17, 1.43, 51.02], [4.16, 3.06, 48.93], [2.08, 4.67, 48.97], [2.07, 0.09, 46.89], [4.16, 1.43, 46.89], [4.16, 3.05, 44.83], [2.07, 4.65, 44.83], [2.07, 0.09, 42.76], [4.16, 1.43, 42.76], [4.16, 3.05, 40.7], [2.07, 4.65, 40.7], [2.07, 0.09, 38.63], [4.16, 1.43, 38.63], [4.16, 3.05, 36.57], [2.07, 4.65, 36.57], [2.07, 0.1, 34.53], [4.16, 1.43, 34.49], [4.17, 3.07, 32.46], [2.08, 4.65, 32.46], [2.08, 0.05, 30.39], [4.17, 1.48, 30.33]], "relaxed_positions_A": [[0.0, 0.16, 7.22], [0.0, 3.34, 8.01], [2.09, 4.47, 7.48], [2.09, 2.92, 9.68], [2.09, 5.86, 9.58], [0.0, 1.43, 9.61], [0.0, 0.01, 11.71], [0.0, 2.97, 11.7], [2.09, 4.44, 11.73], [2.09, 2.95, 13.79], [2.09, 0.0, 13.79], [0.0, 1.48, 13.79], [4.18, 5.91, 15.88], [0.0, 2.95, 15.88], [2.09, 4.43, 15.88], [2.09, 2.95, 17.97], [2.09, 0.0, 17.97], [0.0, 1.48, 17.97], [0.0, 0.0, 20.06], [4.18, 2.95, 20.06], [2.09, 4.43, 20.06], [2.09, 2.95, 22.15], [2.09, 5.91, 22.15], [4.18, 1.48, 22.15], [4.18, 5.92, 24.23], [4.18, 2.96, 24.23], [2.09, 4.43, 24.23], [2.09, 2.96, 26.32], [2.09, 5.9, 26.33], [4.18, 1.48, 26.31], [4.17, 5.86, 28.33], [4.17, 2.97, 28.39], [2.09, 4.4, 28.45], [4.17, 3.47, 52.67], [2.08, 4.84, 53.32], [2.09, 0.08, 51.15], [4.18, 1.42, 51.08], [4.17, 3.04, 48.99], [2.08, 4.65, 49.03], [2.08, 0.07, 46.96], [4.17, 1.41, 46.95], [4.17, 3.03, 44.89], [2.08, 4.63, 44.89], [2.08, 0.07, 42.83], [4.17, 1.41, 42.83], [4.17, 3.03, 40.76], [2.08, 4.63, 40.76], [2.08, 0.07, 38.7], [4.17, 1.41, 38.7], [4.17, 3.03, 36.63], [2.08, 4.63, 36.63], [2.08, 0.08, 34.58], [4.17, 1.42, 34.55], [4.17, 3.05, 32.49], [2.08, 4.63, 32.53], [2.08, 0.02, 30.43], [4.17, 1.45, 30.39]], "largest_force_eV_per_A": 0.013}, "run_times": ["structure search with the learned potential PET-MAD and D3 (57 atoms): 110 s on 16 vCPUs (AMD EPYC).", "r²SCAN+rVV10 potentials and edges of a bulk crystal in our DFT code, 2 runs (3 to 4 atoms): 4 to 9 s each on 16 vCPUs (AMD EPYC, Intel Xeon).", "HSE06 band edges of a bulk crystal in our DFT code, 2 runs (3 to 4 atoms): 5 to 7 s each on 16 vCPUs (AMD EPYC).", "r²SCAN+rVV10 relaxation of a slab in our DFT code, 5 runs (24 to 57 atoms): 28 to 244 s each on 16 vCPUs (AMD EPYC, Intel Xeon).", "r²SCAN+rVV10 single point of a slab in our DFT code, 5 runs (24 to 57 atoms): 10 to 113 s each on 16 vCPUs (AMD EPYC, Intel Xeon)."]}